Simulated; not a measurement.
{"material": "R-3m Ba₂PCl(10-14) on P3₁21 Te(10-10)", "family": "junctions of semiconductors and insulators", "design": {"substrate": "Te", "film": "Ba2PCl", "fit": 1}, "method": "One abrupt interface between two stoichiometric slabs in vacuum, at 0 K, with the film strained to the substrate. Each crystal was relaxed beforehand in r²SCAN+rVV10 in VASP. The learned potential PET-MAD ranked its faces and endings, and with D3 chose the arrangement, and but for a ferromagnet set the film's thinning and inner displacements and each slab's far face, which DFT holds as they are. r²SCAN+rVV10 in our DFT code (PAW, 480 eV, dipole correction) relaxed up to 6 Å on each side of the interface, and the same atoms of each slab alone, for up to three pairs of endings. The values are those of the pair with the highest work of separation less what its two cuts cost in the potential. Band edges are those of the unstrained bulk crystals in HSE06, plus any spin–orbit shift from r²SCAN in VASP, lined up by the atoms' potentials in each slab's middle, and followed to the interface along any field there.", "check_against_measurements": {"summary": "The valence offsets were compared with published measurements on 103 pairs, whatever face was measured, and the conduction offsets on 40, many of them derived from measured gaps. They were 0.91 and 0.93 eV off (root mean square). Half of the valence offsets were within 0.38 eV, but 19 missed by over 1 eV, and the worst by 3.9 eV. Sorted afterwards, those with a face that is said to be made neutral by a partly filled plane, or with a warning of a field, did no better than predicting no change, and those with a gap of over 6 eV were about 1.2 eV off. The work and the dipole are unchecked. About a fifth of the library was added after this comparison: most of its magnets, ordered alloys and semimetals, every crystal of over 24 atoms, and those with Pr, Nd or a noble gas.", "properties": {"valence offset": {"bar": "missed, with a mean error in a change of 0.92 eV, against a bar of 0.35 and 1.76 for predicting no change", "least_change_taken_as_resolved": "0.95 eV"}, "conduction offset": {"bar": "missed, with a mean error in a change of 0.70 eV, against a bar of 0.35 and 1.42 for predicting no change", "least_change_taken_as_resolved": "0.95 eV"}}}, "warnings": ["Nothing tests whether the two crystals would react, or whether this interface could be grown. Other faces, endings or oxygen contents can give very different values."], "caution": "Some of these results are doubtful; see the notes after them.", "substrate": {"formula": "Te", "space_group": "P3_121", "lattice_lengths_A": [4.467, 4.467, 5.95], "face": "(10-10)", "cells_in_the_ending": 1, "outer_planes_before_relaxing": "Te, Te at 1.0 Å, Te at 2.1 Å", "hse06_gap_eV": 0.41, "spin_orbit_coupling_included": true, "bare_ionisation_energy_eV": 4.7, "bare_electron_affinity_eV": 4.29}, "film": {"formula": "Ba2PCl", "space_group": "R-3m", "lattice_lengths_A": [4.645, 4.645, 22.327], "face": "(10-14)", "cells_in_the_ending": 1, "outer_planes_before_relaxing": "Ba₂PCl, Ba₂PCl at 3.4 Å", "hse06_gap_eV": 1.82, "spin_orbit_coupling_included": true, "bare_ionisation_energy_eV": 3.43, "bare_electron_affinity_eV": 1.62}, "fit": "2 cells of Ba₂PCl(10-14) on 3 of Te(10-10), with [1-210] along [1-210], in 79.7 Å² and 110 atoms; the film is strained by −2.7% and −3.8% in the plane and +1.2% along its normal", "values": {"valence_offset_eV": -0.45, "conduction_offset_eV": 0.95, "work_of_separation_J_per_m2": 0.85, "shortest_distance_across_A": 2.5, "interface_dipole_eV": -1.72, "alignment": "straddling (type I), with the lower conduction edge in Te and the higher valence edge in Te"}, "standard_errors": {}, "definitions": {"valence_offset_eV": "The film's valence edge less the substrate's.", "conduction_offset_eV": "The film's conduction edge less the substrate's.", "work_of_separation_J_per_m2": "The energy to part the interface into two relaxed slabs, with the film still strained.", "shortest_distance_across_A": "The shortest distance between an atom of the substrate and one of the film.", "interface_dipole_eV": "How far joining raises the film's levels against the substrate's, from where a common vacuum level puts them."}, "search": ["the learned potential PET-MAD, with D3's dispersion, relaxed 32 placings, and has a work of separation of 0.88 J/m² for this one", "Te ends, before relaxing and in one cell of its face, in Te, Te at 1.0 Å, Te at 2.1 Å", "Ba₂PCl ends, before relaxing and in one cell of its face, in Ba₂PCl, Ba₂PCl at 3.4 Å"], "other_endings": [], "bonding": "shortest distance across 2.50 Å (P–Te, the film's atom first); contacts within 1.17 times their covalent radii and 0.7 Å of both atoms' shortest: P–Te 2.5 per nm² at 2.50–2.51 Å, Ba–Te 5.0 per nm² at 3.59–3.63 Å", "structure": {"cell_A": [[4.467, 0.0, 0.0], [0.0, 17.851, 0.0], [0.0, 0.0, 57.6]], "symbols": "Te Te Te Te Te Te Te Te Te Te Te Te Te Te Te Te Te Te Te Te Te Te Te Te Te Te Te Te Te Te Te Te Te Te Te Te Te Te Te Te Te Te Te Te Te Te Te Te Te Te Te Te Te Te Ba P Cl Ba Ba P Cl Ba Ba P Cl Ba Ba P Cl Ba Ba P Cl Ba Ba P Cl Ba Ba P Cl Ba Ba P Cl Ba Ba P Cl Ba Ba P Cl Ba Ba P Cl Ba Ba P Cl Ba Ba P Cl Ba Ba P Cl Ba", "substrate_atoms": 54, "positions_from_the_learned_potential_A": [[2.75, 17.74, 6.53], [1.07, 1.9, 7.44], [2.82, 3.88, 8.55], [0.57, 17.84, 10.45], [3.28, 1.98, 11.46], [0.59, 3.97, 12.49], [2.83, 0.0, 14.3], [1.05, 1.98, 15.33], [2.83, 3.97, 16.35], [0.59, 0.0, 18.17], [3.28, 1.98, 19.2], [0.59, 3.97, 20.22], [2.83, 0.0, 22.04], [1.05, 1.98, 23.06], [2.83, 3.92, 24.07], [0.58, 17.76, 25.97], [2.95, 1.66, 26.78], [0.53, 3.93, 27.69], [2.75, 5.84, 6.53], [1.07, 7.85, 7.44], [2.82, 9.83, 8.55], [0.57, 5.94, 10.45], [3.28, 7.93, 11.46], [0.59, 9.92, 12.49], [2.83, 5.95, 14.3], [1.05, 7.93, 15.33], [2.83, 9.92, 16.35], [0.59, 5.95, 18.17], [3.28, 7.93, 19.2], [0.59, 9.92, 20.22], [2.83, 5.95, 22.04], [1.05, 7.93, 23.06], [2.89, 10.06, 24.19], [0.59, 5.99, 25.7], [3.02, 7.54, 27.07], [0.52, 8.89, 28.8], [2.75, 11.79, 6.53], [1.07, 13.8, 7.44], [2.82, 15.78, 8.55], [0.57, 11.89, 10.45], [3.28, 13.88, 11.46], [0.59, 15.87, 12.49], [2.83, 11.9, 14.3], [1.05, 13.88, 15.33], [2.83, 15.87, 16.35], [0.59, 11.9, 18.17], [3.28, 13.88, 19.2], [0.59, 15.87, 20.22], [2.83, 11.9, 22.04], [1.05, 13.88, 23.06], [2.84, 15.86, 24.09], [0.25, 11.59, 26.19], [2.72, 13.29, 27.04], [0.62, 16.72, 28.99], [2.8, 5.41, 51.07], [0.56, 3.4, 50.87], [0.57, 16.71, 50.9], [2.8, 1.24, 50.79], [0.56, 3.24, 47.77], [2.79, 1.1, 47.66], [2.79, 5.58, 47.73], [0.56, 16.82, 47.51], [2.79, 0.94, 44.46], [0.56, 16.67, 44.34], [0.56, 3.29, 44.35], [2.79, 5.63, 44.22], [0.56, 16.5, 41.15], [2.79, 5.46, 41.04], [2.79, 1.0, 41.04], [0.56, 3.34, 40.92], [2.79, 5.29, 37.85], [0.56, 3.17, 37.73], [0.56, 16.56, 37.74], [2.79, 1.05, 37.62], [0.57, 3.07, 34.51], [2.8, 0.93, 34.39], [2.8, 5.47, 34.55], [0.57, 16.65, 34.41], [2.83, 0.78, 31.07], [0.55, 7.55, 30.94], [0.56, 3.31, 31.33], [2.78, 5.4, 30.02], [2.8, 14.34, 51.07], [0.56, 12.32, 50.87], [0.57, 7.78, 50.9], [2.8, 10.16, 50.79], [0.56, 12.17, 47.77], [2.79, 10.03, 47.66], [2.79, 14.5, 47.73], [0.56, 7.9, 47.51], [2.79, 9.87, 44.46], [0.56, 7.75, 44.34], [0.56, 12.21, 44.35], [2.79, 14.56, 44.22], [0.56, 7.58, 41.15], [2.79, 14.39, 41.04], [2.79, 9.92, 41.04], [0.56, 12.27, 40.92], [2.79, 14.22, 37.85], [0.56, 12.1, 37.73], [0.56, 7.64, 37.74], [2.79, 9.98, 37.62], [0.56, 12.03, 34.55], [2.79, 9.83, 34.37], [2.8, 14.33, 34.63], [0.56, 7.71, 34.13], [2.79, 9.95, 31.23], [0.6, 16.34, 31.5], [0.58, 12.24, 31.31], [2.84, 14.43, 30.36]], "relaxed_positions_A": [[2.75, 17.74, 6.53], [1.07, 1.9, 7.44], [2.82, 3.88, 8.55], [0.57, 17.84, 10.45], [3.28, 1.98, 11.46], [0.59, 3.97, 12.49], [2.83, 0.0, 14.3], [1.05, 1.98, 15.33], [2.83, 3.97, 16.35], [0.59, 0.0, 18.17], [3.28, 1.98, 19.2], [0.59, 3.97, 20.22], [2.83, 0.0, 22.04], [1.05, 1.98, 23.06], [2.84, 3.9, 24.05], [0.62, 17.7, 25.91], [2.96, 1.59, 26.74], [0.52, 3.85, 27.66], [2.75, 5.84, 6.53], [1.07, 7.85, 7.44], [2.82, 9.83, 8.55], [0.57, 5.94, 10.45], [3.28, 7.93, 11.46], [0.59, 9.92, 12.49], [2.83, 5.95, 14.3], [1.05, 7.93, 15.33], [2.83, 9.92, 16.35], [0.59, 5.95, 18.17], [3.28, 7.93, 19.2], [0.59, 9.92, 20.22], [2.83, 5.95, 22.04], [1.05, 7.93, 23.06], [2.9, 10.05, 24.19], [0.59, 5.86, 25.68], [3.04, 7.42, 27.02], [0.5, 8.78, 28.81], [2.75, 11.79, 6.53], [1.07, 13.8, 7.44], [2.82, 15.78, 8.55], [0.57, 11.89, 10.45], [3.28, 13.88, 11.46], [0.59, 15.87, 12.49], [2.83, 11.9, 14.3], [1.05, 13.88, 15.33], [2.83, 15.87, 16.35], [0.59, 11.9, 18.17], [3.28, 13.88, 19.2], [0.59, 15.87, 20.22], [2.83, 11.9, 22.04], [1.05, 13.88, 23.06], [2.85, 15.84, 24.08], [0.31, 11.61, 26.16], [2.78, 13.31, 27.01], [0.61, 16.66, 29.05], [2.8, 5.46, 51.08], [0.57, 3.44, 50.87], [0.57, 16.76, 50.91], [2.8, 1.28, 50.8], [0.56, 3.29, 47.78], [2.8, 1.15, 47.66], [2.8, 5.62, 47.73], [0.57, 16.87, 47.52], [2.8, 0.99, 44.46], [0.56, 16.72, 44.35], [0.56, 3.33, 44.35], [2.8, 5.68, 44.23], [0.56, 16.55, 41.16], [2.8, 5.51, 41.04], [2.8, 1.04, 41.05], [0.56, 3.39, 40.92], [2.8, 5.34, 37.85], [0.56, 3.22, 37.74], [0.56, 16.61, 37.74], [2.8, 1.1, 37.62], [0.57, 3.1, 34.52], [2.8, 0.94, 34.39], [2.8, 5.46, 34.53], [0.57, 16.65, 34.47], [2.84, 0.78, 31.12], [0.52, 7.53, 30.98], [0.57, 3.29, 31.3], [2.77, 5.41, 30.02], [2.8, 14.38, 51.08], [0.57, 12.37, 50.87], [0.57, 7.83, 50.91], [2.8, 10.21, 50.8], [0.56, 12.21, 47.78], [2.8, 10.07, 47.66], [2.8, 14.55, 47.73], [0.57, 7.94, 47.52], [2.8, 9.91, 44.46], [0.56, 7.79, 44.35], [0.56, 12.26, 44.35], [2.8, 14.6, 44.23], [0.56, 7.62, 41.16], [2.8, 14.43, 41.04], [2.8, 9.97, 41.05], [0.56, 12.31, 40.92], [2.8, 14.26, 37.85], [0.56, 12.14, 37.74], [0.56, 7.68, 37.74], [2.8, 10.03, 37.62], [0.57, 12.05, 34.57], [2.8, 9.84, 34.37], [2.8, 14.33, 34.59], [0.56, 7.71, 34.2], [2.79, 9.91, 31.25], [0.59, 16.33, 31.53], [0.57, 12.2, 31.31], [2.82, 14.38, 30.45]], "largest_force_eV_per_A": 0.023}, "notes_on_the_results": {"known_limit": "The crystals have begun to react or mix, which the values include, where atoms have lost at least half of their shortest bonds to their own crystal and are bonded to the other: 1 Te of Te (from Te to P). Our DFT code often warns that a k-mesh, which is shifted off Γ, lacks the crystal's symmetry. For 107 bulk crystals with that warning, the HSE06 gaps were within 0.1 eV of VASP's. Its effect on the slabs is untested.", "warnings": ["In the slab of Ba₂PCl, the elements' potentials have shifted from the bulk's by amounts that differ by 0.27 eV, and their mean places its edges.", "The joined cell has next to no gap in r²SCAN, so the offsets depend on how the states there are filled.", "The interface has rearranged, moving an atom of Te in Te by 1.4 Å. The work includes that, and another search could end elsewhere."]}, "run_times": ["structure search with the learned potential PET-MAD and D3 (110 atoms): 156 s on 16 vCPUs (AMD EPYC).", "r²SCAN+rVV10 potentials and edges of a bulk crystal in our DFT code, 2 runs (3 to 4 atoms): 4 to 6 s each on 16 vCPUs (AMD EPYC).", "HSE06 band edges of a bulk crystal in our DFT code, 2 runs (3 to 4 atoms): 7 to 13 s each on 16 vCPUs (AMD EPYC, Intel Xeon).", "r²SCAN+rVV10 relaxation of a slab in our DFT code, 3 runs (54 to 110 atoms): 57 to 557 s each on 16 vCPUs (AMD EPYC, Intel Xeon).", "r²SCAN+rVV10 single point of a slab in our DFT code, 3 runs (54 to 110 atoms): 36 to 400 s each on 16 vCPUs (AMD EPYC, Intel Xeon)."]}